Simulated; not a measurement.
{"series": "Pairs of a vacancy of Si with a defect on a site of Si in SiGe ordered as zinc blende, at the charge 0", "what_changes": "the partner", "about": "These values are gathered from the members' own records, and the series may have further members that aren't given here. A pair of members is compared in the methods that have both. The methods disagree on it if two put it in opposite orders, each by more than any stated margin, and it's otherwise too close to tell if one is within that margin. Signs are counted likewise. A percentage is null where the mean size is within the margin. Agreement between methods doesn't show that they're right.", "quantities": [{"quantity": "the relaxation volume, in Å³", "methods_and_checks": ["Plane-wave PAW DFT, from supercells' stresses, with each method on its own lattice. Against measurements, and as a share of their mean size, HSE06 missed the volumes of 12 dopants in Si, Ge, GaAs and diamond by 20% on average, the pressure shifts of 16 levels in Si, Ge, GaAs and InP by 19%, and the traceless dipoles of 6 defects in Si and diamond by 26%, with every clear sign right. Most of those levels' shifts are largely the band's own. No other host was checked, and so no oxide or nitride."], "members": [{"member": "B on a site of Si", "HSE06": -24.4, "DD-r²SCAN": -23.5, "r²SCAN": -23.9}, {"member": "Ga on a site of Si", "HSE06": -8.0, "DD-r²SCAN": -7.9, "r²SCAN": -8.7}, {"member": "P on a site of Si", "HSE06": -17.4, "HSEsol": -19.3}], "agreement": {"margin": 0.7, "all methods": {"on_each_member's_sign": {"agree": 3, "disagree": 0}, "on_each_pair's_order": {"agree": 1, "disagree": 0}}, "DD-r²SCAN against HSE06": {"on_each_member's_sign": {"agree": 2, "disagree": 0}, "on_each_pair's_order": {"agree": 1, "disagree": 0}, "mean_difference": 0.5, "mean_absolute_difference_as_percent_of_the_mean_size": 3.1, "mean_absolute_difference_in_changes_between_members_as_percent_of_their_mean_size": 4.9}, "r²SCAN against HSE06": {"on_each_member's_sign": {"agree": 2, "disagree": 0}, "on_each_pair's_order": {"agree": 1, "disagree": 0}, "mean_difference": -0.1, "mean_absolute_difference_as_percent_of_the_mean_size": 3.7, "mean_absolute_difference_in_changes_between_members_as_percent_of_their_mean_size": 7.3}}}]}